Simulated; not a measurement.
{"formula": "Sr3Bi2", "space_group": "R-3", "property": "phonon spectrum", "method": {"name": "harmonic phonons by finite displacements in r²SCAN+rVV10", "program": "The DFT code for the forces and phonopy 4.13 for the interpolation, with our own scripts for the force constants and sums", "known_error": "In our tests on crystals that r²SCAN makes metals without moments, the entropy at 298 K was typically 2% from the measured one and at worst 13% too low (13 crystals), the highest optical frequency at Γ, without any longitudinal shift, typically 4% and at worst 14% (14), and the zone's boundary wasn't tested."}, "notes": ["The force constants are from frozen waves at 4 distinct wavevectors, on a superlattice that is at least 18 Å across.", "The electrons are smeared by 0.15 eV, which weakens any anomaly that comes from the Fermi surface.", "The sums over the modes are given whether or not the crystal survives to each temperature, and leave out anharmonicity, thermal expansion and the electrons' part.", "The k-points can move a metal's low modes far: in our tests a denser mesh raised one by half in one metal, and made a large imaginary one real in another.", "An instability that the Fermi surface causes between the calculated wavevectors could be missed, as could a weak one to a uniform strain.", "The Debye temperature is that of a Debye spectrum with the same mean frequency, and can lie far from the usual one, which rests on the sound waves.", "The dispersion's lines are in the reciprocal axes of the conventional cell, and run from Γ up to the wave that doubles the primitive cell. A point with * is interpolated, which is least sure for the lowest branches, and can make a real mode imaginary.", "Wavevectors q are in the reciprocal axes of the conventional cell.", "The vibrations are calculated without spin–orbit coupling, which can shift them with such heavy atoms.", "The remaining notes are on the crystal's structure and ground state.", "The ground state's two gaps alone don't show whether spin–orbit coupling has inverted the bands."], "caution": "Some of these results are doubtful; see the notes after them.", "values": {"has_imaginary_modes": false, "highest_frequency_cm-1": 149, "optical_frequencies_at_gamma_cm-1": [50, 50, 52, 52, 54, 56, 56, 57, 65, 68, 69, 69, 70, 72, 72, 75, 75, 76, 80, 80, 82, 84, 84, 87, 89, 89, 95, 103, 103, 103, 107, 111, 111, 113, 113, 129, 136, 138, 141, 141, 142, 142], "frequencies_at_zone_boundary_cm-1": {"q = (1/2, 0, 1/2)": [28, 30, 37, 41, 49, 51, 53, 53, 58, 59, 60, 61, 61, 65, 65, 66, 71, 74, 74, 76, 78, 79, 81, 82, 84, 87, 88, 92, 93, 94, 95, 99, 105, 106, 110, 117, 118, 123, 127, 134, 135, 142, 143, 144, 146], "q = (0, 1/2, 1)": [34, 38, 40, 43, 45, 49, 49, 52, 55, 58, 59, 62, 63, 64, 67, 68, 71, 73, 75, 76, 79, 80, 82, 83, 84, 86, 88, 89, 94, 94, 97, 104, 105, 106, 110, 113, 118, 121, 124, 133, 136, 138, 142, 146, 149], "q = (0, 0, 3/2)": [35, 35, 40, 40, 48, 48, 49, 52, 52, 54, 56, 61, 65, 65, 65, 70, 70, 75, 76, 76, 78, 83, 83, 84, 84, 85, 90, 98, 98, 98, 102, 102, 103, 103, 108, 113, 113, 114, 119, 132, 137, 137, 142, 143, 143]}, "dispersion_cm-1": {"(ζ, 0, 0)": {"ζ = 0": [0, 0, 0, 50, 50, 53, 53, 54, 56, 56, 57, 65, 68, 69, 69, 70, 72, 72, 75, 75, 76, 79, 79, 82, 84, 84, 87, 89, 89, 95, 103, 103, 103, 107, 111, 111, 113, 113, 129, 136, 138, 141, 141, 142, 142], "ζ = 3/4*": [30, 31, 41, 43, 46, 50, 50, 52, 53, 55, 56, 60, 64, 67, 70, 70, 71, 73, 74, 76, 77, 80, 81, 84, 85, 87, 88, 93, 94, 98, 100, 102, 104, 106, 110, 112, 116, 118, 124, 134, 135, 139, 143, 143, 146], "ζ = 3/2": [34, 38, 40, 43, 45, 49, 49, 52, 55, 58, 59, 62, 63, 64, 67, 68, 71, 73, 75, 76, 79, 80, 82, 83, 84, 86, 88, 89, 94, 94, 97, 104, 105, 106, 110, 113, 118, 121, 124, 133, 136, 138, 142, 146, 149]}, "(ζ, ζ, 0)": {"ζ = 0": [0, 0, 0, 50, 50, 53, 53, 54, 56, 56, 57, 65, 68, 69, 69, 70, 72, 72, 75, 75, 76, 79, 79, 82, 84, 84, 87, 89, 89, 95, 103, 103, 103, 107, 111, 111, 113, 113, 129, 136, 138, 141, 141, 142, 142], "ζ = 1/3*": [31, 35, 40, 43, 45, 45, 52, 55, 56, 58, 59, 62, 64, 65, 68, 70, 72, 72, 73, 75, 79, 79, 80, 84, 84, 86, 87, 91, 94, 94, 95, 101, 103, 109, 111, 114, 118, 125, 126, 134, 136, 139, 141, 145, 149], "ζ = 1/2": [34, 38, 40, 43, 45, 49, 49, 52, 55, 58, 59, 62, 63, 64, 67, 68, 71, 73, 75, 76, 79, 80, 82, 83, 84, 86, 88, 89, 94, 94, 97, 104, 105, 106, 110, 113, 118, 121, 124, 133, 136, 138, 142, 146, 149]}, "(0, 0, ζ)": {"ζ = 0": [0, 0, 0, 50, 50, 53, 53, 54, 56, 56, 57, 65, 68, 69, 69, 70, 72, 72, 75, 75, 76, 79, 79, 82, 84, 84, 87, 89, 89, 95, 103, 103, 103, 107, 111, 111, 113, 113, 129, 136, 138, 141, 141, 142, 142], "ζ = 3/4*": [20, 20, 32, 47, 47, 49, 49, 50, 55, 55, 62, 63, 66, 66, 67, 71, 71, 74, 76, 76, 77, 82, 82, 84, 84, 85, 90, 93, 93, 95, 103, 103, 105, 108, 108, 108, 113, 113, 126, 133, 138, 138, 141, 143, 143], "ζ = 3/2": [35, 35, 40, 40, 48, 48, 49, 52, 52, 54, 56, 61, 65, 65, 65, 70, 70, 75, 76, 76, 78, 83, 83, 84, 84, 85, 90, 98, 98, 98, 102, 102, 103, 103, 108, 113, 113, 114, 119, 132, 137, 137, 142, 143, 143]}}, "density_of_states": {"bin_width_cm-1": 10, "percent_of_modes": [0, 0, 2, 3, 8, 11, 10, 14, 12, 9, 7, 7, 4, 6, 7]}, "mean_frequency_cm-1": 85, "mean_frequency_by_element_cm-1": {"Sr": 97, "Bi": 68}, "debye_temperature_of_the_mean_frequency_K": 163, "widest_gap_cm-1": 0, "zero_point_energy_meV_per_atom": 15.8, "vibrational_free_energy_meV_per_atom": {"50 K": 14, "100 K": 5, "200 K": -29, "298 K": -74, "600 K": -258, "1000 K": -563}, "vibrational_entropy_J_per_K_mol_atoms": {"50 K": 10.3, "100 K": 23.5, "200 K": 39.6, "298 K": 49.3, "600 K": 66.6, "1000 K": 79.3}, "isochoric_heat_capacity_J_per_K_mol_atoms": {"50 K": 15.5, "100 K": 21.8, "200 K": 24.1, "298 K": 24.5, "600 K": 24.8, "1000 K": 24.9}, "isochoric_specific_heat_at_298_K_J_per_g_K": 0.18, "mean_on_site_force_constant_N_per_m": {"Sr": 53, "Bi": 64}, "rms_displacement_along_one_axis_at_298_K_Å": {"Sr": 0.123, "Bi": 0.111}, "rms_displacement_along_one_axis_at_0_K_Å": {"Sr": 0.048, "Bi": 0.037}, "rms_displacement_by_axis_at_298_K_Å": {"Sr": {"c": 0.132, "perpendicular to c": 0.118}, "Bi": {"c": 0.117, "perpendicular to c": 0.108}}}, "structure": {"cell": {"a": 9.886, "c": 21.114}, "sites": [["Sr", "3a", 0, 0, 0], ["Sr", "6c", 0, 0, 0.1802], ["Sr", "18f", 0.0061, 0.2854, 0.4106], ["Bi", "18f", 0.0122, 0.3769, 0.58]], "relaxed_in": "r²SCAN+rVV10", "starting_structure": "a guess, made by putting other elements into another crystal's structure, and relaxing or resizing it with learned potentials"}, "ground_state": {"method": "r²SCAN+rVV10", "program": "dft", "energy_above_hull_meV_per_atom": 0, "magnetic_order": "none"}, "notes_on_the_results": {"notes": ["The zone's boundary is listed only where a wave doubles the cell. The softest mode there has 65% of its kinetic energy on Bi and 35% on Sr, and moves the atoms mostly along c.", "The spectrum has no gap wider than 6 cm⁻¹.", "It's calculated as a metal, without LO–TO splitting, so if the real crystal has a gap, the top of each band of modes may be too low.", "The remaining notes are on the crystal's structure and ground state.", "The ground state's bands, in r²SCAN+rVV10, touch or overlap only slightly, and that functional can close a real gap."]}, "run_times": {"this_property": ["r²SCAN+rVV10 single point, 73 runs: from 14 s (15 atoms, 4×4×4 k-mesh) to 67 s (30 atoms, 32 k-points) on 16 vCPUs (AMD EPYC), summing to 56 min.", "phonopy, phonon spectrum and thermal properties from given force constants (15 atoms): 2 s on 4 vCPUs (Intel Xeon).", "phonopy, phonon density of states from given force constants (15 atoms): 1 s on 4 vCPUs (Intel Xeon).", "phonopy, phonon dispersion from given force constants (15 atoms): 1 s on 4 vCPUs (Intel Xeon).", "Together these used 15 vCPU-hours."]}}